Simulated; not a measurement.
{"property": "nucleation of a metal on a surface: a small cluster, flat against heaped", "metal": "Mn", "atoms": 4, "substrate": "Cu(111)", "series": ["Mn clusters on Cu(111), by the number of atoms", "Clusters of 4 atoms on Cu(111), by the metal", "Clusters of 4 Mn atoms, by the substrate"], "slab": "The slab was cut from the bulk crystal, and its lowest 32 atoms are held. Its cell has 64 atoms.", "method": "Plane-wave PAW DFT, with a dipole correction, a 3×3 k-mesh and 0.15 eV of Gaussian smearing, from which the energies are extrapolated to none. r²SCAN+rVV10 (cutoff 510 eV) chose the structures. RPBE (420 eV) and PBEsol (420 eV) relaxed those again wherever they give a value, with no wider search. Each of these has its own lattice constant. In the DFT code each final energy had a search for lower electronic states with collinear spins, which doesn't try every magnetic order. There is no spin–orbit, zero-point or thermal term, and no vibrations were calculated. The free atom is in each method's lowest state, which needn't be the real atom's.", "search": "The learned potentials PET-MAD-S v1.6.0 and PET-OMat-S v1.0.0 (with D3) relaxed 200 random, grown and altered starts, and any that split or came within 4.3 Å of its periodic image was dropped. r²SCAN+rVV10 at 450 eV on a 2×2 k-mesh shifted off Γ began to relax 13 of their low structures, and went on with 8, of which 3 had the full settings. A potential also chose some of the relaxations' steps, but every structure here ends on DFT's own forces (at most 0.06 eV/Å, or 0.08 in the other relaxed methods).", "definitions": "A cluster is heaped if an atom sits on top of others, or stands over 1.2 Å above one and clearly further from the slab, so an upright one counts. Any other is called flat, and can be tilted, puckered or even three-dimensional. Either may be a saddle. One under which a bond of the slab has parted counts apart, as reacted. Reactions, alloying and defects weren't searched for. But for their difference, the energies are of the lower of flat and heaped, and a positive binding is a gain.", "known_errors": "This method missed our own marks against measurements. In r²SCAN+rVV10, dimers' binding on metals had a median error of 47% (0.09 eV; always guessing the measured median gives 34%), too strong in 6 of 14, with the right sign in 10 of 11 changes over 0.1 eV. Lone atoms' binding, nearly all on metals, had a median error of 26% (0.53 eV; always guessing the measured median gives 15%), too strong in 21 of 26, with the right sign in 48 of 62 changes over 0.1 eV. Whether the flat cluster of six is the lower gave the observed wetting in 50 of 59 pairs, and wrongly said 'wets' in 9 and 'does not wet' in 0, while guessing that metals alone are wetted gets 50. No nitride, silica or passivated face was among these. A search of twice the effort from another seed, on 25 random pairs of this sort, ended over 0.1 eV lower for 8 of 129 structures and as much higher for 1 (by at most 1.2 eV, or 11% of that one's binding against free atoms). It found 6 forms that the first hadn't, and missed 3. With a denser mesh (and a metal one layer thicker) or a wider sheet, the binding per atom of 12 clusters of four against free atoms moved by at most 0.09 eV (2%). Heaped less flat moved by at most 0.11 eV (10% of its mean size), but for one case whose new search missed the lowest heap, by 2.0 eV.", "energies_eV": {"heaped less flat, for the whole cluster (positive if flat is lower)": {"r²SCAN+rVV10": 1.05, "RPBE": 0.67, "PBEsol": 0.96}, "binding per atom, against lone adatoms": {"r²SCAN+rVV10": 0.15, "RPBE": 0.24, "PBEsol": 0.33}, "binding of the last atom, against a lone adatom": {"r²SCAN+rVV10": 0.26, "RPBE": 0.4, "PBEsol": 0.56}, "binding per atom, against free atoms": {"r²SCAN+rVV10": 2.86, "RPBE": 2.28, "PBEsol": 3.18}, "binding against two clusters, of 2 and 2 atoms": {"r²SCAN+rVV10": 0.59, "RPBE": 0.85, "PBEsol": 1.09}}, "agreement_on_the_sign": {"heaped less flat, for the whole cluster (positive if flat is lower)": "all 3 methods agree", "binding per atom, against lone adatoms": "all 3 methods agree"}, "structures_in_r²SCAN+rVV10": {"surface_cell_ang": [[10.07, 0.0], [5.04, 8.72]], "flat": {"shape": "planar", "raised_atoms": 0, "distances_between_neighbours_ang": [2.74, 2.75, 2.79, 2.79, 2.81], "each_atom's_nearest_in_the_slab_ang": ["Cu 2.49, Cu 2.57, Cu 2.60", "Cu 2.47, Cu 2.56, Cu 2.56", "Cu 2.49, Cu 2.57, Cu 2.60", "Cu 2.49, Cu 2.49, Cu 2.67"], "heights_over_the_clean_slab's_highest_atom_but_H_ang": [2.08, 2.03, 2.07, 2.06], "largest_move_of_a_slab_atom_but_H_ang": 0.07, "bader_charge_e": 1.51, "atoms'_Hirshfeld_moments_muB": [4.5, -4.6, 4.5, -4.7], "moment_of_the_cell_muB": -0.5, "work_function_eV": 3.9, "binding_within_the_cluster_lifted_off_and_frozen_eV": 3.34, "binding_of_that_frozen_cluster_to_the_slab_eV": 8.09, "distance_to_its_periodic_image_ang": 6.4, "atoms_from_its_middle_ang": ["Mn -0.72 1.21 0.01", "Mn -2.05 -1.19 -0.03", "Mn 0.69 -1.22 0.01", "Mn 2.07 1.20 0.00"], "nearest_slab_atoms_ang": ["Cu -3.22 -1.86 -2.10", "Cu 1.84 2.56 -2.07", "Cu 1.88 -1.87 -2.08", "Cu -0.68 2.56 -2.08", "Cu 3.14 0.31 -2.07", "Cu -0.67 -1.88 -2.07", "Cu -1.96 0.36 -2.07", "Cu 0.60 0.35 -2.06", "Cu 4.34 2.50 -2.00"]}, "heaped": {"shape": "three-dimensional", "raised_atoms": 1, "distances_between_neighbours_ang": [2.63, 2.63, 2.72, 2.72, 2.9, 3.06], "each_atom's_nearest_in_the_slab_ang": ["Cu 4.22", "Cu 2.46, Cu 2.55, Cu 2.61", "Cu 2.50, Cu 2.57, Cu 2.57", "Cu 2.46, Cu 2.55, Cu 2.61"], "heights_over_the_clean_slab's_highest_atom_but_H_ang": [4.17, 2.05, 2.06, 2.05], "largest_move_of_a_slab_atom_but_H_ang": 0.07, "bader_charge_e": 1.25, "atoms'_Hirshfeld_moments_muB": [4.8, -4.5, 4.5, -4.5], "moment_of_the_cell_muB": 0.3, "work_function_eV": 3.57, "binding_within_the_cluster_lifted_off_and_frozen_eV": 4.04, "binding_of_that_frozen_cluster_to_the_slab_eV": 6.35, "distance_to_its_periodic_image_ang": 7.0, "atoms_from_its_middle_ang": ["Mn -0.32 0.18 1.59", "Mn 0.22 1.64 -0.53", "Mn 1.40 -0.81 -0.53", "Mn -1.31 -1.01 -0.53"], "nearest_slab_atoms_ang": ["Cu -2.49 -1.51 -2.63", "Cu 0.06 2.91 -2.63", "Cu 2.62 -1.51 -2.60", "Cu 1.36 0.70 -2.61", "Cu 0.07 -1.53 -2.61", "Cu -1.20 0.69 -2.50", "Cu -1.20 -3.65 -2.53", "Cu 2.57 2.87 -2.53"]}}, "lone_adatom": {"binding_against_the_free_atom_eV": {"r²SCAN+rVV10": 2.71, "RPBE": 2.04, "PBEsol": 2.85}, "in_r²SCAN+rVV10": {"each_atom's_nearest_in_the_slab_ang": ["Cu 2.47, Cu 2.47, Cu 2.48"], "heights_over_the_clean_slab's_highest_atom_but_H_ang": [1.95], "largest_move_of_a_slab_atom_but_H_ang": 0.04, "bader_charge_e": 0.59, "atoms'_Hirshfeld_moments_muB": [4.9], "moment_of_the_cell_muB": 5.2, "work_function_eV": 4.1}}, "free_atom's_unpaired_electrons": {"r²SCAN+rVV10": 5.0, "RPBE": 5.0, "PBEsol": 5.0}, "clean_slab_in_r²SCAN+rVV10": {"work_function_eV": 4.93}, "other_runs": "Those of the lone adatom, the clean slab and the other references are in this pair's record of two atoms, and each smaller cluster's in its own.", "run_times": ["search for a cluster's structures on the learned potential PET-MAD-S v1.6.0 (68 atoms): 482 s on 8 vCPUs (AMD EPYC).", "search for a cluster's structures on the learned potential PET-OMat-S v1.0.0 (68 atoms): 417 s on 8 vCPUs (AMD EPYC).", "r²SCAN+rVV10 points of a first look at a cluster (first steps chosen on PET-MAD-S v1.6.0, corrected to them), in the DFT code, 5 runs (68 atoms): 452 to 644 s each on 8 vCPUs (AMD EPYC, Intel Xeon).", "r²SCAN+rVV10 points of a first look at a cluster (first steps chosen on PET-OMat-S v1.0.0, corrected to them), in the DFT code, 8 runs (68 atoms): 247 to 789 s each on 8 vCPUs (AMD EPYC, Intel Xeon).", "r²SCAN+rVV10 points that relax a cluster (first steps chosen on PET-OMat-S v1.0.0, corrected to them), in the DFT code, 3 runs (68 atoms): 483 to 651 s each on 8 vCPUs (AMD EPYC, AMD EPYC 9755).", "r²SCAN+rVV10 points that relax a cluster (first steps chosen on PET-MAD-S v1.6.0, corrected to them), in the DFT code (68 atoms): 1,063 s on 8 vCPUs (AMD EPYC 9755).", "r²SCAN+rVV10 points that relax a cluster, with the search for lower states (first steps chosen on PET-OMat-S v1.0.0, corrected to them), in the DFT code, 3 runs (68 atoms): 697 to 1,609 s each on 16 vCPUs (AMD EPYC, AMD EPYC 9R45, Intel Xeon 6975P-C).", "RPBE points that relax a cluster, with the search for lower states (first steps chosen on PET-OMat-S v1.0.0, corrected to them), in the DFT code, 2 runs (68 atoms): 766 to 1,149 s each on 16 vCPUs (AMD EPYC 9755, Intel Xeon).", "PBEsol points that relax a cluster, with the search for lower states (first steps chosen on PET-OMat-S v1.0.0, corrected to them), in the DFT code, 2 runs (68 atoms): 869 to 1,214 s each on 16 vCPUs (AMD EPYC, Intel Xeon).", "r²SCAN+rVV10 single points of a cluster lifted off its slab, with the search for lower states, in the DFT code, 2 runs (4 atoms): 183 to 387 s each on 8 vCPUs (AMD EPYC 9755)."]}